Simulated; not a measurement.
{"material": "amorphous Si₆₁Ta₁₈Al₁₆Ti₅ oxide", "family": "silicate, aluminate and oxynitride glasses", "design": {"Al": 16, "Mg": 0, "Sr": 0, "La": 0, "Y": 0, "Sc": 0, "Ta": 18, "Ti": 5, "nitrogen": 0}, "nominal_atomic_percent": {"Si": 20.27, "Ta": 5.98, "Al": 5.32, "Ti": 1.66, "O": 66.78}, "method": "One small cell of this glass, which a learned potential quenched from the melt. r²SCAN in the DFT code relaxed the atoms without spin, in a cell whose volume the potential had set, and HSE06 was run on the result. A gap lies between a cell's highest filled and lowest empty levels at Γ, so tail and defect states count. The formation energy is from the elements' crystals and O₂ and N₂ molecules, with no correction. The quench is many orders of magnitude faster than any real melt's, and the glass has no hydrogen or pores, so a deposited film may be denser or lighter. This composition may crystallise or unmix when it is really melted.", "check_against_measurements": "None of these values has been checked against measurements.", "atoms_in_the_cell": {"Al": 4, "O": 52, "Si": 16, "Ta": 4, "Ti": 2}, "shows_crystalline_order": false, "formation_energy_ev_per_atom": -2.984, "r2scan_gap_ev": 3.407, "hse06_gap_ev": 4.701, "relaxation": {"converged": true, "steps": 7, "energy_change_ev": -0.212, "largest_force_left_ev_per_angstrom": 0.054}, "structure_from_the_learned_potential": {"cubic_cell_side_angstrom": 10.664, "positions_angstrom": {"Al": [[0.864, 7.613, 10.378], [9.424, 9.721, 2.733], [8.203, 4.329, 1.001], [4.945, 0.222, 9.752]], "O": [[6.142, 6.806, 8.513], [5.973, 9.193, 3.804], [2.545, 6.851, 6.477], [0.486, 4.2, 6.275], [6.768, 3.251, 5.949], [4.704, 1.579, 6.399], [2.059, 8.315, 0.787], [8.725, 4.354, 2.68], [6.452, 1.003, 4.605], [10.619, 6.69, 6.971], [6.717, 4.213, 8.367], [1.622, 0.542, 4.955], [9.832, 5.916, 4.626], [0.325, 2.642, 8.522], [4.885, 4.957, 10.115], [0.756, 5.954, 0.339], [6.7, 3.576, 0.733], [8.683, 4.885, 6.786], [4.171, 5.652, 4.683], [2.617, 2.872, 7.124], [9.492, 0.555, 9.319], [7.799, 9.076, 8.609], [8.882, 10.538, 1.283], [5.016, 9.56, 8.539], [2.95, 9.745, 3.207], [1.511, 3.181, 0.769], [9.172, 7.904, 2.418], [5.127, 7.487, 6.027], [7.024, 6.509, 3.894], [1.045, 9.01, 6.43], [6.622, 0.572, 10.095], [8.484, 10.044, 4.128], [9.843, 8.094, 10.527], [4.449, 5.256, 7.418], [4.33, 10.121, 0.545], [0.394, 10.18, 2.893], [10.55, 0.701, 6.896], [4.077, 2.865, 1.019], [8.545, 2.359, 7.626], [4.466, 7.461, 2.485], [5.027, 4.916, 2.236], [8.203, 6.109, 0.977], [4.105, 1.523, 8.99], [2.255, 1.441, 2.529], [9.442, 3.885, 10.511], [2.512, 0.297, 7.35], [7.376, 8.551, 0.481], [6.874, 9.515, 6.167], [2.75, 3.985, 3.013], [1.519, 4.749, 8.676], [4.887, 3.111, 4.223], [1.48, 7.801, 8.782]], "Si": [[5.541, 5.293, 8.656], [6.998, 10.149, 4.664], [9.835, 1.511, 8.093], [1.273, 7.606, 7.22], [7.692, 3.669, 7.196], [5.698, 2.224, 5.308], [1.737, 0.172, 3.396], [8.643, 7.644, 0.845], [1.249, 10.606, 6.408], [10.065, 5.437, 6.144], [1.278, 3.611, 7.545], [4.017, 6.277, 6.245], [2.672, 2.824, 1.852], [3.522, 1.561, 7.509], [5.192, 4.068, 0.818], [4.224, 4.413, 3.562]], "Ta": [[0.564, 4.288, 10.29], [8.114, 10.2, 10.267], [6.274, 8.557, 7.702], [3.55, 8.886, 1.66]], "Ti": [[5.517, 7.463, 4.015], [8.68, 6.041, 3.227]]}}, "structure_relaxed_by_dft": {"cubic_cell_side_angstrom": 10.664, "positions_angstrom": {"Al": [[0.824, 7.637, 10.352], [9.4, 9.743, 2.776], [8.177, 4.326, 0.98], [4.955, 0.186, 9.764]], "O": [[6.162, 6.801, 8.533], [6.083, 9.161, 3.821], [2.576, 6.831, 6.513], [0.515, 4.18, 6.246], [6.788, 3.243, 5.953], [4.734, 1.579, 6.415], [2.045, 8.218, 0.82], [8.639, 4.356, 2.683], [6.457, 1.007, 4.569], [10.637, 6.669, 6.936], [6.751, 4.204, 8.381], [1.557, 0.546, 4.928], [9.831, 5.881, 4.592], [0.328, 2.67, 8.532], [4.881, 4.957, 10.095], [0.615, 5.952, 0.237], [6.671, 3.562, 0.708], [8.71, 4.869, 6.782], [4.151, 5.634, 4.672], [2.636, 2.865, 7.154], [9.5, 0.596, 9.373], [7.827, 9.121, 8.637], [8.783, 10.588, 1.372], [5.058, 9.543, 8.543], [2.937, 9.773, 3.191], [1.459, 3.246, 0.818], [9.126, 7.939, 2.431], [5.142, 7.48, 5.984], [7.019, 6.469, 3.878], [1.074, 8.988, 6.373], [6.618, 0.567, 10.165], [8.545, 10.077, 4.226], [9.838, 8.213, 10.568], [4.502, 5.234, 7.384], [4.292, 10.064, 0.53], [0.399, 10.147, 2.817], [10.575, 0.67, 6.942], [4.031, 2.889, 1.008], [8.567, 2.343, 7.618], [4.514, 7.503, 2.479], [5.015, 4.893, 2.237], [8.264, 6.113, 1.003], [4.105, 1.48, 8.989], [2.224, 1.445, 2.5], [9.391, 3.871, 10.467], [2.54, 0.274, 7.301], [7.371, 8.569, 0.453], [6.845, 9.591, 6.208], [2.739, 3.967, 3.049], [1.506, 4.766, 8.664], [4.885, 3.104, 4.237], [1.44, 7.846, 8.759]], "Si": [[5.574, 5.293, 8.644], [7.042, 10.168, 4.711], [9.855, 1.508, 8.12], [1.283, 7.596, 7.196], [7.718, 3.655, 7.199], [5.715, 2.223, 5.31], [1.696, 0.179, 3.368], [8.634, 7.673, 0.856], [1.25, 10.591, 6.391], [10.085, 5.405, 6.108], [1.296, 3.622, 7.54], [4.049, 6.268, 6.224], [2.637, 2.849, 1.862], [3.537, 1.54, 7.501], [5.172, 4.067, 0.805], [4.217, 4.402, 3.569]], "Ta": [[0.514, 4.264, 10.255], [8.137, 10.24, 10.335], [6.352, 8.569, 7.737], [3.513, 8.867, 1.675]], "Ti": [[5.561, 7.475, 4.014], [8.672, 6.039, 3.196]]}}, "run_times": ["a learned potential's quench at 7 K/ps in LAMMPS, 4 melts to a run, 4 runs (398 to 403 atoms): 3,275 to 3,586 s each on 4 vCPUs (AMD EPYC).", "a learned potential's quench of 6 small cells in LAMMPS (81 atoms): 210 s on 4 vCPUs (AMD EPYC).", "r²SCAN relaxation, 6 runs (78 to 81 atoms): 35 to 76 s each on 16 vCPUs (Intel Xeon).", "r²SCAN single point, 6 runs (78 to 81 atoms): 9 to 23 s each on 16 vCPUs (Intel Xeon).", "HSE06 single point, 6 runs (78 to 81 atoms): 20 to 34 s each on 16 vCPUs (Intel Xeon)."]}